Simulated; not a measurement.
{"reaction": "Ru(PhEt) + Cl2 → Ru(PhEt)Cl2", "what": "Oxidative addition in the gas: the metal inserts into the Cl–Cl bond of Cl2.", "abbreviations": {"PhEt": "ethylbenzene, C8H10"}, "about": "One reaction of two uncharged molecules in the gas. The first is a precursor for atomic layer or chemical vapour deposition, a fragment of one or the product of its earlier exchanges, and the other a co-reactant, etchant, by-product or radical that it may meet. Such reactions run where doses overlap, and are only analogues of those on a surface. The reaction was listed by rule, so the same pair may react faster in another way, and its molecules may never have been made. Each is taken as a monomer, though some, such as BH3 and many of Al's, dimerise. Formulas show which atoms are joined, and no multiple bonds.", "method": {"program": "PySCF 2.15.1, in Gaussian basis sets with density fitting. Elements beyond Kr have scalar-relativistic core potentials, and lighter ones no relativity.", "search": "The learned potential OrbMol-v2 searched each molecule's shapes, conformers and spins. It sought the path from random guesses with the bonds half made, and by drawing the free molecules together, and followed each saddle down on both sides. Isomers of one complex are taken to interconvert freely.", "structures": "The lowest few forms of each molecule and the lowest path's saddles were relaxed in ωB97X-D3(BJ), in def2-TZVP with def2-SVP on C and H. So were that path's intermediates, and the reactants' complex and the deepest one where the potential binds them by over 34 kJ/mol, in one whole spin. That functional also gave the harmonic vibrations (by finite differences), the dipoles, the Mayer bond orders and the Hirshfeld charges, whose free atoms are spherical, spin-restricted Hartree–Fock ones. A structure that is marked as repeated is ωB97X-V's instead, as are its vibrations.", "energies": "Single points on those structures in def2-TZVPD, with no counterpoise correction. ωB97M-V is the main method, and each molecule has the spin that is lowest in it. Open shells are unrestricted, and so is a singlet saddle, pair's complex or molecule with a partly filled d shell, where ωB97X-D3(BJ) finds that lower. Those states were tested for stability only in that functional, from which the others start. The d⁰ molecules of Cr, Ru and Os were tested too, unless a doubt says otherwise, but are taken as open shells only where all four functionals prefer that by 8 kJ/mol or more, since exact exchange favours it. Other singlet molecules are restricted and untested. r²SCAN has no exact exchange, and usually puts barriers too low. Spin–orbit coupling is left out, but for the levels of free O, OH and halogen atoms, which are from separate first-order PBE0 runs in our DFT code.", "thermal_terms": "Ideal gases at 1 bar, of rigid rotors with unscaled harmonic vibrations, each in one conformer. The entropy of modes under about 100 cm⁻¹ is damped by Grimme's formula. All the methods share these terms.", "rates": "Transition-state theory from the free reactants over each saddle, with Eckart's tunnelling. That is in series with their meeting, as hard spheres 5 Å across, and with the products' parting, by detailed balance with such a meeting (or for a single product, with its falling apart at kT/h). They're forward rates, in the limit of high pressure, with any complex in a steady state. An error of 10 kJ/mol changes one eightfold at 300 °C. The shared entropies' error can be tenfold too, and isn't in the spread."}, "known_errors": ["Against measurements on small molecules, ωB97M-V missed three of our five marks. Its reaction enthalpies are off by 7 kJ/mol on average (8%) in 27 cases with no transition metal, which passed, and by 20 (24%) in 14 with one, which missed. Its 16 rates of abstraction are off threefold on average, which passed. Its 12 other rates are off twentyfold, and their changes between like cases by 106%, which missed. The worst are its only two of transition metals: Ti(NMe2)4 with NH3 is ten million times too slow, for no known reason, and Fe(CO)4 with H2, which changes spin, 20,000 times too fast. Its 20 activation energies are off by 7 kJ/mol (42%), which missed. In that order CCSD(T), which lacks that Ti case, is off by 6%, 16%, elevenfold, eightfold and 21%. Four more cases have no calculated rate. Nearly all the rates are of silanes and germanes, and none is of Mo, W, Ru, Rh or Ir, nor of an exchange between centres, a silylation, an addition to an oxo or a transfer of O.", "In 47 random cases with a rate, most of them small, a separate search from other random starts gave one over ten times higher in 1 (2%), by 300,000 times, and over ten times lower in 2.", "DFT refines only the potential's lowest saddle for a stage, unless that fails. "], "molecules": {"Ru(PhEt)": {"repeated": "So it was repeated in ωB97X-V, which gave any structure and vibrations here. ", "spin": "triplet", "other_spins_over_it_kJ_mol": {"singlet, as one determinant that mixes spins (⟨S²⟩ is 1.01 in ωB97M-V), so the pure spin's gap can be twice this": {"ωB97M-V": 33.5, "PW6B95-D3(BJ)": 30.1, "PBE0-D3(BJ)": 32.8, "r²SCAN-D4": 36.8}}, "charges_e": ["Ru +0.20"], "dipole_D": 0.59, "symmetry_number": 1}, "Cl2": {"spin": "singlet", "reacting_bonds": ["Cl–Cl 1.98 Å, order 1.10"], "charges_e": ["Cl -0.00"], "dipole_D": 0.0, "symmetry_number": 2}, "Ru(PhEt)Cl2": {"spin": "singlet", "reacting_bonds": ["Ru–Cl 2.29 Å, order 0.88", "Ru–Cl 2.28 Å, order 0.90"], "charges_e": ["Ru +0.40"], "dipole_D": 8.34, "symmetry_number": 1}}, "the_parted_bond_in_the_product": "Cl–Cl 3.25 Å, order 0.00", "reaction_enthalpy_at_298_K_kJ_mol": {"ωB97M-V": -497.7, "PW6B95-D3(BJ)": -503.8, "PBE0-D3(BJ)": -504.9, "r²SCAN-D4": -541.3, "range": "43.6 kJ/mol, 9% of their mean size", "signs": "agree"}, "of_which_zero_point_kJ_mol": 12.4, "reaction_entropy_at_298_K_J_mol_K": -162.1, "ωB97M-V_reaction_free_energy_at_1_bar_kJ_mol": {"100 °C": -436.7, "200 °C": -419.7, "300 °C": -402.7, "400 °C": -385.7}, "paths": [{"whole_spin": "singlet", "tries": 76, "path": "The lowest found. A lower one may exist.", "stages": [{"no_barrier": "On the potential the free reactants can fall together into the product with no barrier. ωB97X-D3(BJ) single points at 17 places on that approach, from +41 to -527 kJ/mol over those molecules in their lowest spins, show none over 4 kJ/mol, though one between two of them wouldn't show, and that functional and basis tend to bind more than ωB97M-V does."}]}, {"whole_spin": "triplet", "tries": 88, "path": "The lowest found. A lower one may exist.", "stages": [{"no_barrier": "On the potential the free reactants can fall together into the product with no barrier. ωB97X-D3(BJ) single points at 17 places on that approach, from -13 to -458 kJ/mol over those molecules in their lowest spins, show none over 4 kJ/mol, though one between two of them wouldn't show, and that functional and basis tend to bind more than ωB97M-V does."}]}], "rates": {"whole_spin": "singlet", "no_saddle": "The methods enter only by the reaction's free energy, so their agreement says nothing of the rate's error.", "°C": [100, 200, 300, 400], "log10_rate_constant_cm3_per_molecule_and_s": {"hard spheres": [-9.5, -9.5, -9.4, -9.4]}, "ωB97M-V_log10_chance_per_collision": [0.0, 0.0, 0.0, 0.0], "ωB97M-V_limited_at_300_°C_by": "the reactants' meeting, so this is only a ceiling, and the need to line up can make the real rate far lower"}, "doubts": ["A single product has to lose its energy in collisions, so at a reactor's low pressure the rate can be far lower, or the product may fall apart in another way.", "Some of these results are doubtful; see the notes after them."], "notes_on_the_results": {"doubts": ["The rate is the singlet path's, which the reactants in their lowest spins can reach only by a change of spin. That crossing wasn't calculated, and can make it far slower."]}, "run_times": ["search over shapes, conformers and spins, with the learned potential OrbMol-v2, 3 runs (2 to 21 atoms): 12 to 181 s each on 4 vCPUs (AMD EPYC, Intel Xeon).", "ωB97X-D3(BJ) relaxations and vibrations, and single points in four functionals, in PySCF, 2 runs (19 to 21 atoms): 3,535 to 6,698 s each on 16 vCPUs (AMD EPYC, Intel Xeon).", "ωB97X-D3(BJ) relaxations and vibrations, and single points in four functionals, in PySCF (2 atoms): 15 s on 4 vCPUs (Intel Xeon).", "search for a reaction's path, with the learned potential OrbMol-v2, 2 runs (21 atoms): 716 to 721 s each on 16 vCPUs (AMD EPYC).", "ωB97X-D3(BJ) single points along a path, in PySCF, 2 runs (21 atoms): 1,601 to 3,529 s each on 8 vCPUs (AMD EPYC).", "ωB97X-D3(BJ) relaxation of a complex, its vibrations, and single points in four functionals, in PySCF (21 atoms): 9,592 s on 8 vCPUs (AMD EPYC).", "ωB97X-V relaxations and vibrations, and single points in four functionals, in PySCF (19 atoms): 1,352 s on 32 vCPUs (AMD EPYC)."]}